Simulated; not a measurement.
{"material": "Im-3m Ta(100) on Pbca HfO₂(010)", "family": "metals on semiconductors and insulators", "design": {"substrate": "HfO2 Pbca", "film": "Ta", "fit": 1}, "method": "One abrupt interface between two stoichiometric slabs in vacuum, at 0 K, with the film strained to the substrate. Indices are on the axes of each space group's standard setting. Each crystal was relaxed beforehand in r²SCAN+rVV10 in VASP. The learned potential PET-MAD ranked its faces and endings, and with D3 chose the arrangement, and but for magnetic metals and some other magnets set the film's thinning and inner displacements and each slab's far face, which DFT holds as they are. r²SCAN+rVV10 in our DFT code (PAW, 480 eV, dipole correction) relaxed up to 6 Å on each side of the interface, and the same atoms of each slab alone, for up to three pairs of endings. The values are those of the pair with the highest work of separation less the cost of its two cuts, which is the potential's less what the bare slabs gain in DFT. Band edges are those of the unstrained bulk crystals in HSE06, plus any spin–orbit shift from r²SCAN in VASP, lined up by the atoms' potentials in each slab's middle, and followed to the interface along any field there.", "check_against_measurements": {"summary": "The barriers were compared with published measurements on 249 pairs, whatever face was measured and with a pair's two barriers related by its measured gap, and were 0.45 eV off for electrons and 0.53 for holes (root mean square), with the largest misses on wide gaps. Their differences between two substrates under one metal beat predicting none, though for electrons only narrowly without the gaps of over 5 eV, but those between two metals on one substrate didn't: they were 0.44 eV off against 0.38, though 70% of those measured at 0.2 eV or more had the right sign. The works were compared with those of 62 pairs, mostly from liquid drops on ceramics or glass and then raised by 28% (the median by which the solid metals' calculated surface energies exceed their liquids' measured surface tensions), and were 0.76 J/m² too high on average, most of all on nitrides, SiC and diamond, and their differences were worse than predicting none (1.04 against 0.54 J/m²). The dipole is unchecked. Where two metals' barriers were calculated to differ by 0.65 eV or more, the measured difference was typically a third of that, so a ranking of metals is the calculation's, and may not hold in real contacts. The 25 electron barriers that were calculated at 0.6 eV or less, with 1.5 eV or more for holes, were 0.5 eV too low on average. About a fifth of the library was added after this comparison: most of its magnets, ordered alloys and semimetals, every crystal of over 24 atoms, and those with Pr, Nd or a noble gas. Eleven electron barriers with those metals, seven of them Cr's, were then 0.77 eV off, or 0.43 without Cr on BN, which was 2.2 eV too low. Three more were stopped unfinished.", "properties": {"electron barrier": {"bar": "missed, with an error in a change of substrate of 0.63 eV, against a bar of 0.40 and 1.31 for predicting no change", "least_change_taken_as_resolved": "0.65 eV"}, "hole barrier": {"bar": "missed, with an error in a change of substrate of 0.80 eV, against a bar of 0.40 and 1.71 for predicting no change", "least_change_taken_as_resolved": "0.8 eV"}}, "failed": {"a barrier's change between two metals on one substrate": "an error of 0.44 eV, against a bar of 0.40 and 0.38 for predicting no change", "work of separation": "an error in a change of 1.04 J/m², against a bar of 0.45 and 0.54 for predicting no change"}}, "known_limit": "Against measurements of liquid metals on crystals with a gap, this method's works of separation did worse than predicting no change. They are those of ideal, clean faces, and can be many times the measured ones, above all on diamond, SiC and nitrides.", "warnings": ["Nothing tests how far the two crystals would react in time, or whether this interface could be grown. Other faces, endings or oxygen contents can give very different values."], "substrate": {"formula": "HfO2", "space_group": "Pbca", "lattice_lengths_A": [5.037, 9.968, 5.214], "face": "(010)", "cells_in_the_ending": 1, "outer_planes_before_relaxing": "O₂, Hf₂ at 0.9 Å, O₂ at 1.8 Å, O₂ at 2.3 Å", "on_the_relaxed_bare_face": "each element's outermost atom lies at a depth of 0.0 Å for O and 1.0 Å for Hf", "hse06_gap_eV": 6.01, "r2scan_rvv10_gap_without_spin_orbit_coupling_eV": 4.88, "spin_orbit_coupling_included": true, "bare_ionisation_energy_eV": 8.65, "bare_electron_affinity_eV": 2.64}, "film": {"formula": "Ta", "space_group": "Im-3m", "lattice_lengths_A": [3.294, 3.294, 3.294], "face": "(100)", "cells_in_the_ending": 1, "outer_planes_before_relaxing": "Ta, Ta at 1.6 Å", "note": "The lattice lengths are the unstrained crystal's, and the bare levels the strained film's.", "bare_work_function_eV": 4.03}, "fit": "5 cells of Ta(100) on 2 of HfO₂(010), with [012] along [10-1], in 52.5 Å² and 131 atoms; the film is strained by +0.1% and −3.3% in the plane and +2.5% along its normal", "values": {"electron_barrier_eV": 1.14, "hole_barrier_eV": 4.87, "work_of_separation_J_per_m2": 2.77, "shortest_distance_across_A": 2.12, "interface_dipole_eV": 0.25}, "standard_errors": {}, "definitions": {"electron_barrier_eV": "The substrate's conduction edge less the Fermi level.", "hole_barrier_eV": "The Fermi level less the substrate's valence edge.", "work_of_separation_J_per_m2": "The energy to part the interface into two relaxed slabs, with the film still strained.", "shortest_distance_across_A": "The shortest distance between an atom of the substrate and one of the film.", "interface_dipole_eV": "How far joining raises the film's levels against the substrate's, from where a common vacuum level puts them."}, "search": ["the learned potential PET-MAD, with D3's dispersion, relaxed 32 placings, and has a work of separation of 3.04 J/m² for this one", "HfO₂ ends, before relaxing and in one cell of its face, in O₂, Hf₂ at 0.9 Å, O₂ at 1.8 Å, O₂ at 2.3 Å"], "other_endings": [], "bonding": "shortest distance across 2.12 Å (Ta–O, the film's atom first); contacts within 1.17 times their covalent radii and 0.7 Å of both atoms' shortest: Ta–O 15.2 per nm² at 2.12–2.36 Å, Ta–Hf 1.9 per nm² at 2.85 Å", "structure": {"cell_A": [[5.037, 5.214, 0.0], [-5.037, 5.214, 0.0], [0.0, 0.0, 44.8]], "symbols": "O O Hf Hf O O O O Hf Hf O O O O Hf Hf O O O O Hf Hf O O O O Hf Hf O O O O Hf Hf O O O O Hf Hf O O O O Hf Hf O O O O Hf Hf O O O O Hf Hf O O O O Hf Hf O O O O Hf Hf O O O O Hf Hf O O O O Hf Hf O O O O Hf Hf O O O O Hf Hf O O Ta Ta Ta Ta Ta Ta Ta Ta Ta Ta Ta Ta Ta Ta Ta Ta Ta Ta Ta Ta Ta Ta Ta Ta Ta Ta Ta Ta Ta Ta Ta Ta Ta Ta Ta", "substrate_atoms": 96, "positions_from_the_learned_potential_A": [[-0.46, 9.62, 6.96], [2.06, 3.42, 6.96], [-1.35, 8.16, 7.97], [1.17, 4.88, 7.97], [-2.55, 6.41, 8.78], [-0.03, 1.41, 8.78], [2.56, 3.92, 9.39], [0.04, 9.11, 9.39], [1.27, 2.38, 10.23], [-1.25, 5.45, 10.23], [0.63, 0.66, 11.17], [-1.88, 7.16, 11.17], [3.17, 4.57, 11.98], [0.65, 3.25, 11.98], [-1.23, 8.0, 12.92], [1.29, 5.03, 12.92], [-0.01, 6.46, 13.84], [-2.53, 6.58, 13.84], [0.01, 3.97, 14.31], [2.53, 3.85, 14.31], [1.23, 2.42, 15.22], [-1.29, 5.4, 15.22], [-3.18, 5.86, 16.16], [-0.66, 7.18, 16.16], [4.37, 4.57, 16.97], [1.86, 3.25, 16.97], [-1.29, 8.0, 17.91], [1.23, 5.03, 17.91], [-2.51, 6.46, 18.82], [0.01, 1.36, 18.82], [2.51, 3.97, 19.29], [-0.01, 9.06, 19.29], [1.29, 2.42, 20.21], [-1.23, 5.4, 20.21], [0.63, 0.67, 21.2], [-1.9, 7.14, 21.21], [3.16, 4.55, 21.99], [0.64, 3.27, 21.98], [-1.21, 7.99, 22.9], [1.29, 5.03, 22.89], [0.05, 6.49, 23.9], [-2.46, 6.52, 23.92], [0.03, 3.97, 24.33], [2.53, 3.84, 24.32], [1.24, 2.44, 25.2], [-1.23, 5.38, 25.28], [-2.97, 6.01, 26.37], [-0.5, 7.05, 26.33], [-0.46, 4.41, 6.96], [-2.98, 3.42, 6.96], [-1.35, 2.94, 7.97], [-3.86, 4.88, 7.97], [2.49, 6.41, 8.78], [-0.03, 6.62, 8.78], [-2.48, 3.92, 9.39], [0.04, 3.9, 9.39], [1.27, 7.59, 10.23], [3.79, 5.45, 10.23], [0.63, 5.87, 11.17], [3.15, 7.16, 11.17], [-1.86, 4.57, 11.98], [0.65, 8.46, 11.98], [-1.23, 2.79, 12.92], [-3.75, 5.03, 12.92], [-0.01, 1.24, 13.84], [2.51, 6.58, 13.84], [0.01, 9.19, 14.31], [-2.51, 3.85, 14.31], [1.23, 7.64, 15.22], [3.75, 5.4, 15.22], [1.86, 5.86, 16.16], [-0.66, 1.96, 16.16], [-0.66, 4.57, 16.97], [1.86, 8.47, 16.97], [-1.29, 2.79, 17.91], [-3.81, 5.03, 17.91], [2.53, 6.46, 18.82], [0.01, 6.58, 18.82], [-2.53, 3.97, 19.29], [-0.01, 3.85, 19.29], [1.29, 7.64, 20.21], [3.81, 5.4, 20.21], [0.62, 5.89, 21.2], [3.15, 7.15, 21.19], [-1.87, 4.56, 21.98], [0.65, 8.48, 21.99], [-1.22, 2.8, 22.88], [-3.72, 5.04, 22.89], [0.04, 1.28, 23.87], [2.54, 6.56, 23.84], [0.04, 9.19, 24.34], [-2.48, 3.85, 24.32], [1.29, 7.66, 25.19], [3.76, 5.38, 25.11], [2.12, 6.08, 26.35], [-0.52, 1.82, 26.36], [-3.25, 4.5, 37.84], [-2.24, 2.41, 36.35], [-3.25, 4.5, 34.66], [-2.24, 2.41, 32.95], [-3.25, 4.51, 31.28], [-2.25, 2.43, 29.62], [-3.2, 4.6, 27.84], [-0.23, 3.45, 37.84], [0.78, 1.37, 36.35], [-0.23, 3.45, 34.66], [0.78, 1.37, 32.95], [-0.23, 3.45, 31.29], [0.81, 1.38, 29.62], [-0.34, 3.26, 27.82], [0.78, 6.58, 37.84], [1.79, 4.5, 36.35], [0.78, 6.58, 34.66], [1.79, 4.5, 32.95], [0.77, 6.57, 31.26], [1.75, 4.4, 29.58], [0.82, 6.57, 27.96], [3.8, 5.54, 37.84], [-0.23, 8.67, 36.35], [3.8, 5.54, 34.66], [-0.23, 8.67, 32.95], [3.79, 5.53, 31.26], [-0.21, 8.73, 29.56], [3.66, 5.65, 27.93], [-2.25, 7.62, 37.84], [-1.24, 5.54, 36.35], [-2.24, 7.62, 34.66], [-1.23, 5.54, 32.95], [-2.22, 7.63, 31.27], [-1.24, 5.52, 29.57], [-2.09, 7.56, 27.79]], "relaxed_positions_A": [[-0.46, 9.62, 6.96], [2.06, 3.42, 6.96], [-1.35, 8.16, 7.97], [1.17, 4.88, 7.97], [-2.55, 6.41, 8.78], [-0.03, 1.41, 8.78], [2.56, 3.92, 9.39], [0.04, 9.11, 9.39], [1.27, 2.38, 10.23], [-1.25, 5.45, 10.23], [0.63, 0.66, 11.17], [-1.88, 7.16, 11.17], [3.17, 4.57, 11.98], [0.65, 3.25, 11.98], [-1.23, 8.0, 12.92], [1.29, 5.03, 12.92], [-0.01, 6.46, 13.84], [-2.53, 6.58, 13.84], [0.01, 3.97, 14.31], [2.53, 3.85, 14.31], [1.23, 2.42, 15.22], [-1.29, 5.4, 15.22], [-3.18, 5.86, 16.16], [-0.66, 7.18, 16.16], [4.37, 4.57, 16.97], [1.86, 3.25, 16.97], [-1.29, 8.0, 17.91], [1.23, 5.03, 17.91], [-2.51, 6.46, 18.82], [0.01, 1.36, 18.82], [2.51, 3.97, 19.29], [-0.01, 9.06, 19.29], [1.29, 2.42, 20.21], [-1.23, 5.4, 20.21], [0.67, 0.65, 21.14], [-1.87, 7.17, 21.16], [3.18, 4.55, 21.96], [0.65, 3.26, 21.95], [-1.22, 7.97, 22.92], [1.28, 5.03, 22.89], [0.03, 6.47, 23.85], [-2.48, 6.53, 23.87], [0.01, 3.96, 24.29], [2.52, 3.83, 24.29], [1.2, 2.41, 25.18], [-1.24, 5.35, 25.34], [-2.98, 6.0, 26.31], [-0.5, 7.06, 26.24], [-0.46, 4.41, 6.96], [-2.98, 3.42, 6.96], [-1.35, 2.94, 7.97], [-3.86, 4.88, 7.97], [2.49, 6.41, 8.78], [-0.03, 6.62, 8.78], [-2.48, 3.92, 9.39], [0.04, 3.9, 9.39], [1.27, 7.59, 10.23], [3.79, 5.45, 10.23], [0.63, 5.87, 11.17], [3.15, 7.16, 11.17], [-1.86, 4.57, 11.98], [0.65, 8.46, 11.98], [-1.23, 2.79, 12.92], [-3.75, 5.03, 12.92], [-0.01, 1.24, 13.84], [2.51, 6.58, 13.84], [0.01, 9.19, 14.31], [-2.51, 3.85, 14.31], [1.23, 7.64, 15.22], [3.75, 5.4, 15.22], [1.86, 5.86, 16.16], [-0.66, 1.96, 16.16], [-0.66, 4.57, 16.97], [1.86, 8.47, 16.97], [-1.29, 2.79, 17.91], [-3.81, 5.03, 17.91], [2.53, 6.46, 18.82], [0.01, 6.58, 18.82], [-2.53, 3.97, 19.29], [-0.01, 3.85, 19.29], [1.29, 7.64, 20.21], [3.81, 5.4, 20.21], [0.65, 5.86, 21.14], [3.18, 7.17, 21.13], [-1.86, 4.57, 21.94], [0.66, 8.47, 21.96], [-1.23, 2.8, 22.88], [-3.72, 5.04, 22.9], [0.01, 1.27, 23.79], [2.53, 6.56, 23.78], [0.03, 9.2, 24.31], [-2.49, 3.86, 24.27], [1.28, 7.67, 25.17], [3.74, 5.39, 25.08], [2.09, 6.08, 26.29], [-0.5, 1.75, 26.29], [-3.18, 4.51, 37.85], [-2.17, 2.42, 36.36], [-3.17, 4.51, 34.67], [-2.16, 2.42, 32.96], [-3.2, 4.53, 31.25], [-2.24, 2.46, 29.63], [-3.18, 4.59, 27.88], [-0.15, 3.47, 37.85], [0.85, 1.38, 36.36], [-0.15, 3.47, 34.67], [0.86, 1.38, 32.96], [-0.16, 3.47, 31.25], [0.81, 1.37, 29.61], [-0.32, 3.23, 27.83], [0.85, 6.6, 37.85], [1.86, 4.51, 36.36], [0.86, 6.59, 34.67], [1.87, 4.51, 32.96], [0.82, 6.61, 31.25], [1.76, 4.45, 29.56], [0.83, 6.72, 27.91], [3.87, 5.55, 37.85], [-0.15, 8.68, 36.36], [3.88, 5.55, 34.67], [-0.15, 8.68, 32.96], [3.83, 5.55, 31.25], [-0.24, 8.76, 29.56], [3.64, 5.7, 27.92], [-2.17, 7.64, 37.85], [-1.16, 5.55, 36.36], [-2.17, 7.64, 34.67], [-1.16, 5.55, 32.96], [-2.16, 7.63, 31.24], [-1.15, 5.53, 29.55], [-2.18, 7.51, 27.83]], "largest_force_eV_per_A": 0.049}, "run_times": ["structure search with the learned potential PET-MAD and D3 (131 atoms): 335 s on 16 vCPUs (AMD EPYC).", "r²SCAN+rVV10 potentials and edges of a bulk crystal in our DFT code (24 atoms): 12 s on 16 vCPUs (Intel Xeon).", "HSE06 band edges of a bulk crystal in our DFT code (24 atoms): 25 s on 60 vCPUs (AMD EPYC).", "r²SCAN+rVV10 relaxation of a slab in our DFT code, 3 runs (35 to 131 atoms): 45 to 626 s each on 16 vCPUs (Intel Xeon).", "r²SCAN+rVV10 single point of a slab in our DFT code (131 atoms): 387 s on 60 vCPUs (Intel Xeon).", "r²SCAN+rVV10 single point of a slab in our DFT code, 2 runs (35 to 96 atoms): 56 to 735 s each on 16 vCPUs (Intel Xeon)."]}